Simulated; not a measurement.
{"material": "I4₁/amd CaCrO₄(110) on P6₃mc ZnO(10-10)", "family": "junctions of semiconductors and insulators", "design": {"substrate": "ZnO", "film": "CaCrO4", "fit": 1}, "method": "One abrupt interface between two stoichiometric slabs in vacuum, at 0 K, with the film strained to the substrate. Indices are on the axes of each space group's standard setting. Each crystal was relaxed beforehand in r²SCAN+rVV10 in VASP. The learned potential PET-MAD ranked its faces and endings, and with D3 chose the arrangement, and but for magnetic metals and some other magnets set the film's thinning and inner displacements and each slab's far face, which DFT holds as they are. r²SCAN+rVV10 in our DFT code (PAW, 480 eV, dipole correction) relaxed up to 6 Å on each side of the interface, and the same atoms of each slab alone, for up to three pairs of endings. The values are those of the pair with the highest work of separation less the cost of its two cuts, which is the potential's less what the bare slabs gain in DFT. Band edges are those of the unstrained bulk crystals in HSE06, plus any spin–orbit shift from r²SCAN in VASP, lined up by the atoms' potentials in each slab's middle, and followed to the interface along any field there.", "check_against_measurements": {"summary": "The valence offsets were compared with published measurements on 103 pairs, whatever face was measured, and the conduction offsets on 40, many of them derived from measured gaps. They were 0.91 and 0.93 eV off (root mean square). Half of the valence offsets were within 0.38 eV, but 19 missed by over 1 eV, and the worst by 3.9 eV. Sorted afterwards, those with a face that is said to be made neutral by a partly filled plane, or with a warning of a field, did no better than predicting no change, and those with a gap of over 6 eV were about 1.2 eV off. The work and the dipole are unchecked. About a fifth of the library was added after this comparison: most of its magnets, ordered alloys and semimetals, every crystal of over 24 atoms, and those with Pr, Nd or a noble gas.", "properties": {"valence offset": {"bar": "missed, with a mean error in a change of 0.92 eV, against a bar of 0.35 and 1.76 for predicting no change", "least_change_taken_as_resolved": "0.95 eV"}, "conduction offset": {"bar": "missed, with a mean error in a change of 0.70 eV, against a bar of 0.35 and 1.42 for predicting no change", "least_change_taken_as_resolved": "0.95 eV"}}}, "known_limit": "Our DFT code often warns that a k-mesh, which is shifted off Γ, lacks the crystal's symmetry. For 107 bulk crystals with that warning, the HSE06 gaps were within 0.1 eV of VASP's. Its effect on the slabs is untested.", "warnings": ["Nothing tests how far the two crystals would react in time, or whether this interface could be grown. Other faces, endings or oxygen contents can give very different values."], "caution": "Some of these results are doubtful; see the notes after them.", "substrate": {"formula": "ZnO", "space_group": "P6_3mc", "lattice_lengths_A": [3.232, 3.232, 5.202], "face": "(10-10)", "cells_in_the_ending": 1, "outer_planes_before_relaxing": "ZnO, ZnO at 0.9 Å, ZnO at 2.8 Å", "on_the_relaxed_bare_face": "each element's outermost atom lies at a depth of 0.0 Å for O and 0.3 Å for Zn", "hse06_gap_eV": 2.52, "r2scan_rvv10_gap_without_spin_orbit_coupling_eV": 1.19, "spin_orbit_coupling_included": true, "bare_ionisation_energy_eV": 7.08, "bare_electron_affinity_eV": 4.55}, "film": {"formula": "CaCrO4", "space_group": "I4_1/amd", "lattice_lengths_A": [7.217, 7.217, 6.256], "face": "(110)", "cells_in_the_ending": 1, "outer_planes_before_relaxing": "O₂, CaCr at 0.9 Å, O₂ at 1.9 Å, O₂ at 2.6 Å", "on_the_relaxed_bare_face": "each element's outermost atom lies at a depth of 0.0 Å for O, 0.9 Å for Cr and 1.1 Å for Ca", "note": "The lattice lengths are the unstrained crystal's, and the bare levels the strained film's.", "hse06_gap_eV": 3.56, "r2scan_rvv10_gap_without_spin_orbit_coupling_eV": 2.47, "spin_orbit_coupling_included": false, "bare_ionisation_energy_eV": 8.46, "bare_electron_affinity_eV": 4.9}, "fit": "1 cell of CaCrO₄(110) on 2 of ZnO(10-10), with [1-11] along [1-21-3], in 33.6 Å² and 112 atoms; the film is strained by +3.3% and +1.9% in the plane and −4.6% along its normal", "values": {"valence_offset_eV": -1.43, "conduction_offset_eV": -0.39, "work_of_separation_J_per_m2": 0.72, "shortest_distance_across_A": 1.99, "interface_dipole_eV": -0.04, "alignment": "staggered (type II), with the lower conduction edge in CaCrO₄ and the higher valence edge in ZnO"}, "standard_errors": {}, "definitions": {"valence_offset_eV": "The film's valence edge less the substrate's.", "conduction_offset_eV": "The film's conduction edge less the substrate's.", "work_of_separation_J_per_m2": "The energy to part the interface into two relaxed slabs, with the film still strained.", "shortest_distance_across_A": "The shortest distance between an atom of the substrate and one of the film.", "interface_dipole_eV": "How far joining raises the film's levels against the substrate's, from where a common vacuum level puts them."}, "search": ["the learned potential PET-MAD, with D3's dispersion, relaxed 32 placings, and has a work of separation of 0.71 J/m² for this one", "ZnO ends, before relaxing and in one cell of its face, in ZnO, ZnO at 0.9 Å, ZnO at 2.8 Å", "CaCrO₄ ends, before relaxing and in one cell of its face, in O₂, CaCr at 0.9 Å, O₂ at 1.9 Å, O₂ at 2.6 Å"], "other_endings": [], "bonding": "shortest distance across 1.99 Å (O–Zn, the film's atom first); contacts within 1.17 times their covalent radii and 0.7 Å of both atoms' shortest: O–Zn 3.0 per nm² at 1.99 Å, Ca–O 3.0 per nm² at 2.45 Å", "structure": {"cell_A": [[3.232, 5.202, 0.0], [-3.232, 5.202, 0.0], [0.0, 0.0, 56.0]], "symbols": "Zn O Zn O Zn O Zn O Zn O Zn O Zn O Zn O Zn O Zn O Zn O Zn O Zn O Zn O Zn O Zn O Zn O Zn O Zn O Zn O Zn O Zn O Zn O Zn O Zn O Zn O Zn O Zn O Zn O Zn O Zn O Zn O O O Ca Cr O O O O Ca Cr O O O O Ca Cr O O O O Ca Cr O O O O Ca Cr O O O O Ca Cr O O O O Ca Cr O O O O Ca Cr O O", "substrate_atoms": 64, "positions_from_the_learned_potential_A": [[-1.62, 5.03, 7.8], [1.61, 3.22, 7.48], [-0.0, 7.81, 8.28], [-0.01, 5.85, 8.41], [-0.0, 5.19, 10.31], [-0.0, 8.44, 10.24], [1.62, 2.62, 11.16], [-1.62, 5.85, 11.19], [-1.62, 5.2, 13.04], [1.62, 3.23, 13.04], [-0.0, 7.8, 13.98], [-0.0, 5.83, 13.98], [-0.0, 5.2, 15.84], [-0.0, 8.43, 15.84], [1.62, 2.6, 16.77], [-1.62, 5.83, 16.77], [-1.62, 5.2, 18.64], [1.62, 3.23, 18.64], [-0.0, 7.8, 19.57], [-0.0, 5.83, 19.57], [-0.0, 5.2, 21.44], [-0.0, 8.43, 21.44], [1.62, 2.6, 22.37], [-1.62, 5.83, 22.37], [-1.62, 5.18, 24.22], [1.61, 3.27, 24.21], [0.03, 2.58, 25.11], [0.04, 0.62, 25.18], [-0.06, 5.2, 27.02], [-0.05, 8.48, 27.06], [1.58, 2.6, 28.0], [-1.53, 5.85, 28.11], [1.61, 5.03, 7.8], [-1.62, 3.22, 7.48], [-0.0, 2.61, 8.28], [-0.01, 0.64, 8.41], [-0.0, 10.4, 10.31], [-0.0, 3.23, 10.24], [-1.62, 2.62, 11.16], [1.61, 5.85, 11.19], [1.62, 5.2, 13.04], [-1.62, 3.23, 13.04], [-0.0, 2.6, 13.98], [-0.0, 0.63, 13.98], [-0.0, 0.0, 15.84], [-0.0, 3.23, 15.84], [-1.62, 2.6, 16.77], [1.62, 5.83, 16.77], [1.62, 5.2, 18.64], [-1.62, 3.23, 18.64], [-0.0, 2.6, 19.57], [-0.0, 0.63, 19.57], [-0.0, 0.0, 21.44], [-0.0, 3.23, 21.44], [-1.62, 2.6, 22.37], [1.62, 5.83, 22.37], [1.62, 5.26, 24.28], [-1.62, 3.2, 24.25], [-0.05, 7.82, 25.16], [-0.04, 5.86, 25.13], [-3.15, 5.26, 27.14], [0.01, 3.23, 26.98], [1.6, 7.66, 27.51], [1.59, 5.85, 27.64], [-0.77, 6.74, 48.52], [-1.9, 3.23, 48.52], [0.29, 2.38, 47.44], [0.29, 7.59, 47.62], [-0.74, 8.54, 46.71], [1.32, 6.62, 46.71], [-0.3, 4.09, 46.05], [-2.36, 5.87, 46.05], [1.9, 4.98, 45.16], [-1.33, 4.98, 45.13], [-0.36, 5.94, 44.22], [-2.29, 4.02, 44.22], [-0.57, 1.34, 43.55], [1.14, 3.42, 43.56], [0.29, 7.58, 42.63], [0.29, 2.38, 42.63], [-0.87, 3.07, 41.67], [-1.78, 6.89, 41.67], [-0.16, 9.49, 41.26], [0.74, 5.67, 41.26], [-1.32, 4.98, 40.31], [1.9, 4.98, 40.3], [-0.55, 0.89, 39.37], [1.11, 3.87, 39.38], [-0.5, 6.48, 38.69], [-2.16, 3.49, 38.69], [0.29, 2.38, 37.76], [0.29, 7.58, 37.76], [-0.87, 8.28, 36.8], [1.45, 6.89, 36.81], [-0.16, 4.29, 36.39], [-2.49, 5.67, 36.4], [1.91, 4.98, 35.44], [-1.33, 4.98, 35.43], [-0.48, 6.04, 34.52], [-2.18, 3.94, 34.51], [-0.68, 1.41, 33.76], [1.17, 3.41, 33.82], [0.33, 7.53, 32.96], [0.28, 2.41, 32.88], [-0.75, 3.24, 31.9], [-1.84, 6.77, 32.0], [-0.2, 9.32, 31.55], [0.75, 5.74, 31.35], [-1.39, 5.13, 30.48], [1.97, 4.92, 30.58], [-0.31, 0.78, 29.85], [1.27, 3.81, 29.56]], "relaxed_positions_A": [[-1.62, 5.03, 7.8], [1.61, 3.22, 7.48], [-0.0, 7.81, 8.28], [-0.01, 5.85, 8.41], [-0.0, 5.19, 10.31], [-0.0, 8.44, 10.24], [1.62, 2.62, 11.16], [-1.62, 5.85, 11.19], [-1.62, 5.2, 13.04], [1.62, 3.23, 13.04], [0.0, 7.8, 13.98], [0.0, 5.83, 13.98], [0.0, 5.2, 15.84], [0.0, 8.43, 15.84], [1.62, 2.6, 16.77], [-1.62, 5.83, 16.77], [-1.62, 5.2, 18.64], [1.62, 3.23, 18.64], [0.0, 7.8, 19.57], [0.0, 5.83, 19.57], [0.0, 5.2, 21.44], [0.0, 8.43, 21.44], [1.62, 2.6, 22.37], [-1.62, 5.83, 22.37], [-1.62, 5.17, 24.22], [1.61, 3.28, 24.21], [0.04, 2.56, 25.1], [0.04, 0.61, 25.19], [-0.04, 5.18, 27.01], [-0.06, 8.48, 27.06], [1.59, 2.54, 27.99], [-1.53, 5.8, 28.13], [1.61, 5.03, 7.8], [-1.62, 3.22, 7.48], [-0.0, 2.61, 8.28], [-0.01, 0.64, 8.41], [-0.0, 10.4, 10.31], [-0.0, 3.23, 10.24], [-1.62, 2.62, 11.16], [1.61, 5.85, 11.19], [1.62, 5.2, 13.04], [-1.62, 3.23, 13.04], [0.0, 2.6, 13.98], [0.0, 0.63, 13.98], [0.0, 0.0, 15.84], [0.0, 3.23, 15.84], [-1.62, 2.6, 16.77], [1.62, 5.83, 16.77], [1.62, 5.2, 18.64], [-1.62, 3.23, 18.64], [0.0, 2.6, 19.57], [0.0, 0.63, 19.57], [0.0, 0.0, 21.44], [0.0, 3.23, 21.44], [-1.62, 2.6, 22.37], [1.62, 5.83, 22.37], [1.62, 5.26, 24.27], [-1.62, 3.2, 24.25], [-0.05, 7.82, 25.15], [-0.04, 5.86, 25.13], [-3.17, 5.26, 27.16], [0.03, 3.22, 26.98], [1.6, 7.68, 27.5], [1.58, 5.87, 27.68], [-0.78, 6.66, 48.47], [-1.91, 3.15, 48.47], [0.28, 2.3, 47.39], [0.28, 7.5, 47.57], [-0.75, 8.46, 46.66], [1.31, 6.54, 46.67], [-0.31, 4.01, 46.0], [-2.37, 5.79, 46.0], [1.89, 4.9, 45.11], [-1.34, 4.9, 45.08], [-0.37, 5.86, 44.17], [-2.3, 3.94, 44.17], [-0.58, 1.26, 43.5], [1.13, 3.34, 43.51], [0.28, 7.5, 42.58], [0.28, 2.3, 42.58], [-0.88, 2.99, 41.62], [-1.79, 6.81, 41.62], [-0.17, 9.41, 41.21], [0.73, 5.59, 41.21], [-1.33, 4.9, 40.26], [1.89, 4.9, 40.25], [-0.56, 0.81, 39.32], [1.1, 3.79, 39.33], [-0.51, 6.39, 38.64], [-2.17, 3.41, 38.64], [0.28, 2.3, 37.71], [0.28, 7.5, 37.72], [-0.88, 8.2, 36.76], [1.44, 6.81, 36.76], [-0.17, 4.21, 36.34], [-2.5, 5.59, 36.35], [1.9, 4.9, 35.39], [-1.34, 4.9, 35.38], [-0.49, 5.96, 34.48], [-2.18, 3.85, 34.46], [-0.7, 1.32, 33.73], [1.14, 3.33, 33.8], [0.35, 7.42, 32.89], [0.27, 2.32, 32.85], [-0.75, 3.14, 31.86], [-1.83, 6.68, 31.99], [-0.2, 9.23, 31.58], [0.73, 5.65, 31.35], [-1.38, 5.04, 30.46], [1.96, 4.81, 30.6], [-0.31, 0.65, 29.83], [1.28, 3.7, 29.58]], "largest_force_eV_per_A": 0.066}, "notes_on_the_results": {"warnings": ["In the slab of CaCrO₄, the elements' potentials have shifted from the bulk's by amounts that differ by 0.26 eV, and their mean places its edges.", "In the joined cell, through much of the slab of CaCrO₄, some distances between neighbours have changed by about 0.4 Å beyond any strain, so it may no longer have the structure that is named."]}, "run_times": ["structure search with the learned potential PET-MAD and D3 (112 atoms): 380 s on 16 vCPUs (AMD EPYC).", "r²SCAN+rVV10 potentials and edges of a bulk crystal in our DFT code, 2 runs (4 to 12 atoms): 4 to 6 s each on 16 vCPUs (AMD EPYC, Intel Xeon).", "HSE06 band edges of a bulk crystal in our DFT code, 2 runs (4 to 12 atoms): 11 to 13 s each on 16 vCPUs (Intel Xeon).", "r²SCAN+rVV10 relaxation of a slab in our DFT code, 3 runs (48 to 112 atoms): 28 to 569 s each on 16 vCPUs (AMD EPYC).", "r²SCAN+rVV10 single point of a slab in our DFT code, 3 runs (48 to 112 atoms): 25 to 91 s each on 16 vCPUs (AMD EPYC)."]}